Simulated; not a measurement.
{"property": "migration barrier, by several methods", "host": "In2O3", "host_structure": "bixbyite", "defect": "vacancy of In", "charge": -3, "unpaired_electrons": 0, "definition": "One hop of an atom of In into the fully charged vacancy, over the second shortest distance between two sites of that element (in r²SCAN's perfect crystal, 3.37 Å), counted from the lower of its two ends. It had one elastic band, and no other path or form was sought, so it needn't be the barrier to long-range diffusion. That charge needn't be the stable one. That element also has another sort of site, where the vacancy's energy isn't compared here.", "in_every_method": "The structures are r²SCAN's, in fixed supercells on the host's r²SCAN lattice, and the other methods' values are at those. A method shares the doubts of those that it builds on. There is no zero-point, thermal or spin–orbit term, and the two functionals have no added dispersion term. The supercells have no spin polarisation. A charged cell has a uniform background, and no correction, which would nearly cancel in a barrier.", "check_against_measurements": "The measured barriers were in cubic halides, LiH, MgO and SrTiO₃, and all but one were under 1 eV, so they say little of other oxides, nitrides or higher charges, whose errors may be several times as large.", "methods": [{"method": "r²SCAN", "program": "dft", "how": "Plane-wave PAW DFT at 520 eV, in 320 sites. The structures were relaxed with one mean-value k-point, and the value is from single points with 2×2×2 k-points.", "known_error": "It missed 18 measured barriers of vacancies in simple salts and oxides by 0.10 eV on average (at worst 0.34 too low).", "barrier_eV": 2.11, "energies_of_the_band's_images_as_relaxed_eV": [0.0, 0.89, 2.11, 1.94, 1.22, 0.34, 0.0]}, {"method": "HSE06", "program": "dft", "how": "r²SCAN's value, plus the change from r²SCAN to HSE06 in self-consistent single points, in 80 sites at 520 eV with 2×2×2 k-points.", "known_error": "It missed 18 measured barriers of vacancies in simple salts and oxides by 0.12 eV on average (at worst 0.38 too low).", "barrier_eV": 2.07}, {"method": "RPA+ on r²SCAN's orbitals", "program": "dft", "how": "r²SCAN's value, plus the change from r²SCAN to exact exchange with random-phase correlation and a local short-range correction, evaluated once on r²SCAN's orbitals. That is for the whole cell of 80 sites at 500 eV, without the cores' correlation, at the one k-point (½, ½, 0).", "known_error": "It missed 18 measured barriers of vacancies in simple salts and oxides by 0.09 eV on average (at worst 0.33 too low). Another k-point moved its change by up to 0.24 eV in a test with a small gap, and by 0.03 or less in four others.", "barrier_eV": 2.13, "each_run_with_its_scf": ["19.6 minutes on 32 vCPUs, with 22 GiB", "16.9 minutes on 32 vCPUs, with 22 GiB"]}, {"method": "RPA+ on HSE06's orbitals", "program": "dft", "how": "HSE06's value, plus the change from HSE06 to exact exchange with random-phase correlation and a local short-range correction, evaluated once on HSE06's orbitals. That is for the whole cell of 80 sites at 500 eV, without the cores' correlation, at the one k-point (½, ½, 0).", "known_error": "It missed 18 measured barriers of vacancies in simple salts and oxides by 0.09 eV on average (at worst 0.34 too low). Other k-points moved its change by up to 0.05 eV in five hops in Si and Ge.", "barrier_eV": 2.13, "each_run_with_its_scf": ["24.9 minutes on 32 vCPUs, with 26 GiB", "23.1 minutes on 32 vCPUs, with 26 GiB"]}, {"method": "CCSD(T) embedded in RPA+", "program": "dft", "how": "The value in RPA+ on HSE06's orbitals, plus the change when coupled cluster with singles, doubles and perturbative triples replaces it for 58 electrons on and around 1 In and 6 O, in the same cell and at the same k-point. It keeps about 8 to 11 virtual natural orbitals for each occupied one, with an MP2 correction for more. The rest of the crystal stays in RPA+.", "known_error": "It missed 18 measured barriers of vacancies in simple salts and oxides by 0.09 eV on average (at worst 0.34 too low). A larger region or more virtual orbitals moved it by up to 0.03 eV in five simple closed-shell hops.", "barrier_eV": 2.17, "each_run_with_its_scf_and_rpa": ["60.1 minutes on 32 vCPUs, with 42 GiB", "57.2 minutes on 32 vCPUs, with 42 GiB"]}], "warnings_in_those_runs": {"correlation_precision": "With these settings, the correlated method runs partly below double precision."}, "structures": {"about": "r²SCAN's places in the smaller cell, in Å, of the atoms near the change, at the minimum and then at the saddle, where like atoms are paired by nearness. A star marks CCSD(T)'s region.", "unit_cell_ang": [[-5.079, 5.079, 5.079], [5.079, -5.079, 5.079], [5.079, 5.079, -5.079]], "supercell_ang": [[0.0, 10.157, 0.0], [10.157, 0.0, 0.0], [0.0, 0.0, -10.157]], "atoms": ["In* 0.00 0.00 0.00 → 1.35 -0.64 -0.07", "O* 0.87 -0.76 -1.71 → 0.91 -0.75 -1.95", "O* 1.02 -1.22 1.40 → 1.23 -1.41 1.74", "O* 1.53 1.42 0.77 → 1.63 1.30 0.81", "O* -1.21 1.05 -1.51 → -1.22 1.07 -1.58", "O* -1.66 -1.31 0.77 → -1.58 -1.40 0.82", "O* -1.24 1.47 1.24 → -1.39 1.62 1.34", "O 4.11 -0.76 1.02 → 3.77 -0.79 0.85", "In 2.51 0.01 2.14 → 2.57 0.09 2.42", "O 3.45 1.42 -1.46 → 3.38 1.38 -1.51", "In 2.47 0.01 -2.83 → 2.56 0.00 -3.06"]}, "run_times": ["r²SCAN relaxation of the crystal, in the DFT code (40 atoms): 25 s on 16 vCPUs (AMD EPYC).", "r²SCAN relaxation, in the DFT code, 4 runs (79 to 319 atoms): 20 to 692 s each on 16 vCPUs (AMD EPYC).", "r²SCAN elastic band, in the DFT code, 2 runs (79 to 319 atoms): 47 to 710 s each on 32 vCPUs (AMD EPYC).", "r²SCAN single point, in the DFT code, 4 runs (79 to 319 atoms): 21 to 401 s each on 16 vCPUs (AMD EPYC).", "HSE06 single point, in the DFT code, 2 runs (79 atoms): 112 to 129 s each on 16 vCPUs (AMD EPYC).", "RPA+ single point on r²SCAN's orbitals, in the DFT code, 2 runs (79 atoms): 1,018 to 1,177 s each on 32 vCPUs (AMD EPYC).", "RPA+ single point on HSE06's orbitals, in the DFT code, 2 runs (79 atoms): 1,386 to 1,494 s each on 32 vCPUs (AMD EPYC).", "CCSD(T) within RPA+ single point on HSE06's orbitals, in the DFT code, 2 runs (79 atoms): 3,436 to 3,605 s each on 32 vCPUs (AMD EPYC)."]}